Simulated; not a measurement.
{"series": "The head-to-tail 90° wall on (011), a twin that exchanges b and c, by the operation (a,c,b), moving so that each oxygen stays within its own tetrahedron of cations, in Hf₀.₅Zr₀.₅O₂ (ordered, in planes that alternate along a), on its own relaxed lattice, with a defect at (0, 0, 0) and (0.25, −0.25, −0.25) of the non-polar parent's cell, in a supercell of 264 sites", "what_changes": "the defect", "about": "These values are gathered from the members' own records, and the series may have further members that aren't given here. A pair of members is compared in the methods that have both. The methods disagree on it if two put it in opposite orders, each by more than any stated margin, and it's otherwise too close to tell if one is within that margin. Signs are counted likewise. A percentage is null where the mean size is within the margin. Agreement between methods doesn't show that they're right.", "quantities": [{"quantity": "the defect's binding energy to the wall, in eV", "methods_and_checks": ["Plane-wave PAW DFT at 0 K in the DFT code. The structures are r²SCAN+rVV10's, and the other methods are single points on those, scaled to their own lattices. No measured binding energy was found. In cells of 1.5 to 2.25 times the area, those of 54 cases in wurtzites changed on average by 7% of their mean size (one more took another form), three in PbTiO₃ by 27% and nine in HfO₂ by 23%."], "members": [{"member": "Al in place of Hf paired with a vacancy of O, with a charge of +1", "note": "The potential steps by 0.17 V at the wall, and the periodic cell distorts that, which can move this charged defect's energies by about 0.08 eV. At 3 of its places the flat wall was no minimum, and all or part of it moved with no barrier.", "r²SCAN+rVV10": 0.777, "r²SCAN": 0.775, "PBEsol": 0.7, "LDA": 0.706, "HSE06": 0.805}, {"member": "La in place of Hf paired with a vacancy of O, with a charge of +1", "note": "The potential steps by 0.17 V at the wall, and the periodic cell distorts that, which can move this charged defect's energies by about 0.08 eV. At 3 of its places the flat wall was no minimum, and all or part of it moved with no barrier.", "r²SCAN+rVV10": 0.612, "r²SCAN": 0.569, "PBEsol": 0.584, "LDA": 0.641, "HSE06": 0.566}, {"member": "Y in place of Hf paired with a vacancy of O, with a charge of +1", "note": "The potential steps by 0.17 V at the wall, and the periodic cell distorts that, which can move this charged defect's energies by about 0.08 eV. At 3 of its places the flat wall was no minimum, and all or part of it moved with no barrier.", "r²SCAN+rVV10": 0.635, "r²SCAN": 0.586, "PBEsol": 0.599, "LDA": 0.657, "HSE06": 0.582}], "agreement": {"margin": 0.02, "all methods": {"on_each_member's_sign": {"agree": 3, "disagree": 0}, "on_each_pair's_order": {"agree": 2, "disagree": 0, "too_close_to_tell": 1}}, "r²SCAN against r²SCAN+rVV10": {"on_each_member's_sign": {"agree": 3, "disagree": 0}, "on_each_pair's_order": {"agree": 2, "disagree": 0, "too_close_to_tell": 1}, "mean_difference": -0.0313, "mean_absolute_difference_as_percent_of_the_mean_size": 4.6, "mean_absolute_difference_in_changes_between_members_as_percent_of_their_mean_size": 28.5}, "PBEsol against r²SCAN+rVV10": {"on_each_member's_sign": {"agree": 3, "disagree": 0}, "on_each_pair's_order": {"agree": 2, "disagree": 0, "too_close_to_tell": 1}, "mean_difference": -0.047, "mean_absolute_difference_as_percent_of_the_mean_size": 7.0, "mean_absolute_difference_in_changes_between_members_as_percent_of_their_mean_size": 29.7}, "LDA against r²SCAN+rVV10": {"on_each_member's_sign": {"agree": 3, "disagree": 0}, "on_each_pair's_order": {"agree": 2, "disagree": 0, "too_close_to_tell": 1}, "mean_difference": -0.00667, "mean_absolute_difference_as_percent_of_the_mean_size": 6.0, "mean_absolute_difference_in_changes_between_members_as_percent_of_their_mean_size": 60.6}, "HSE06 against r²SCAN+rVV10": {"on_each_member's_sign": {"agree": 3, "disagree": 0}, "on_each_pair's_order": {"agree": 2, "disagree": 0, "too_close_to_tell": 1}, "mean_difference": -0.0237, "mean_absolute_difference_as_percent_of_the_mean_size": 6.3, "mean_absolute_difference_in_changes_between_members_as_percent_of_their_mean_size": 49.1}}}, {"quantity": "the highest climb to pass the defect, in the harder direction, less the clean wall's barrier, in eV", "methods_and_checks": ["Plane-wave PAW DFT at 0 K in the DFT code. The structures are r²SCAN+rVV10's, and the other methods are single points on those, scaled to their own lattices. These barriers are for a periodic cell, and none has been checked against a measurement. In AlN eight defects' effects on one changed by 100% of their mean size, on average, in a cell of twice the area."], "members": [{"member": "Al in place of Hf paired with a vacancy of O, with a charge of +1", "note": "The potential steps by 0.17 V at the wall, and the periodic cell distorts that, which can move this charged defect's energies by about 0.08 eV. At 3 of its places the flat wall was no minimum, and all or part of it moved with no barrier. The wall rested on only one side of the defect, so no band passes it, and the highest climb is only an estimate from the clean barrier. Switching carries one part of the defect along, and a wall that leaves it behind wasn't calculated.", "r²SCAN+rVV10": 0.777, "r²SCAN": 0.775, "PBEsol": 0.7, "LDA": 0.706, "HSE06": 0.806}, {"member": "La in place of Hf paired with a vacancy of O, with a charge of +1", "note": "The potential steps by 0.17 V at the wall, and the periodic cell distorts that, which can move this charged defect's energies by about 0.08 eV. At 3 of its places the flat wall was no minimum, and all or part of it moved with no barrier. The wall rested on only one side of the defect, so no band passes it, and the highest climb is only an estimate from the clean barrier. Switching carries one part of the defect along, and a wall that leaves it behind wasn't calculated.", "r²SCAN+rVV10": 0.612, "r²SCAN": 0.57, "PBEsol": 0.585, "LDA": 0.642, "HSE06": 0.568}, {"member": "Y in place of Hf paired with a vacancy of O, with a charge of +1", "note": "The potential steps by 0.17 V at the wall, and the periodic cell distorts that, which can move this charged defect's energies by about 0.08 eV. At 3 of its places the flat wall was no minimum, and all or part of it moved with no barrier. The wall rested on only one side of the defect, so no band passes it, and the highest climb is only an estimate from the clean barrier. Switching carries one part of the defect along, and a wall that leaves it behind wasn't calculated.", "r²SCAN+rVV10": 0.635, "r²SCAN": 0.586, "PBEsol": 0.599, "LDA": 0.658, "HSE06": 0.583}], "agreement": {"margin": 0.02, "all methods": {"on_each_member's_sign": {"agree": 3, "disagree": 0}, "on_each_pair's_order": {"agree": 2, "disagree": 0, "too_close_to_tell": 1}}, "r²SCAN against r²SCAN+rVV10": {"on_each_member's_sign": {"agree": 3, "disagree": 0}, "on_each_pair's_order": {"agree": 2, "disagree": 0, "too_close_to_tell": 1}, "mean_difference": -0.031, "mean_absolute_difference_as_percent_of_the_mean_size": 4.6, "mean_absolute_difference_in_changes_between_members_as_percent_of_their_mean_size": 28.5}, "PBEsol against r²SCAN+rVV10": {"on_each_member's_sign": {"agree": 3, "disagree": 0}, "on_each_pair's_order": {"agree": 2, "disagree": 0, "too_close_to_tell": 1}, "mean_difference": -0.0467, "mean_absolute_difference_as_percent_of_the_mean_size": 6.9, "mean_absolute_difference_in_changes_between_members_as_percent_of_their_mean_size": 30.3}, "LDA against r²SCAN+rVV10": {"on_each_member's_sign": {"agree": 3, "disagree": 0}, "on_each_pair's_order": {"agree": 2, "disagree": 0, "too_close_to_tell": 1}, "mean_difference": -0.006, "mean_absolute_difference_as_percent_of_the_mean_size": 6.1, "mean_absolute_difference_in_changes_between_members_as_percent_of_their_mean_size": 61.2}, "HSE06 against r²SCAN+rVV10": {"on_each_member's_sign": {"agree": 3, "disagree": 0}, "on_each_pair's_order": {"agree": 2, "disagree": 0, "too_close_to_tell": 1}, "mean_difference": -0.0223, "mean_absolute_difference_as_percent_of_the_mean_size": 6.2, "mean_absolute_difference_in_changes_between_members_as_percent_of_their_mean_size": 49.1}}}]}